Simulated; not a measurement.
{"subject": "Diffusion of Ni along the Σ5 (310)[001] symmetric tilt boundary of Rh (fcc)", "series": ["Solutes and the host's own atoms diffusing along the Σ5 (310)[001] symmetric tilt boundary of Rh (fcc), in which the moving element changes", "Diffusion of Ni along grain boundaries of Rh (fcc), in which the boundary changes", "Diffusion of Ni along the Σ5 (310)[001] symmetric tilt boundary of metals, in which the host changes"], "method": "Plane-wave PAW r²SCAN, at a cutoff of 480 eV, with no spin–orbit coupling, zero-point energy, tunnelling or entropy. The periodic cell has 152 sites and one defect, 9.7 Å from its images. Its size is fixed, as are the atoms at its second boundary, 11.8 Å away. The perfect crystal's cell has 108 sites, and meshes that are about as dense. A learned potential proposed the defect's forms and the hops between them, some of several atoms at once, within about 4.5 Å of the boundary. An optimiser of ours then relaxed on r²SCAN's forces the forms that might be lowest, and the forms and saddles of the lowest routes, aiming at 0.03 eV/Å, on 4 k-points and with a Gaussian smearing of 0.25 eV. It passed by those of the host's hops that the potential, corrected by the case's DFT results, put about 0.3 eV or more under their route's top. Hops in which atoms pass from site to site in a ring round the cell were left out. Each relaxed hop was traced from end to end, in steps that move no atom by more than about 1 Å, so a short one may have no points but its ends and its top. No frequencies were calculated. Each energy is a single point on 28 k-points, with a search for lower electronic states, extrapolated from a smearing of 0.15 eV. There the program solves a few k-points and interpolates to the rest, and the search's trials take a coarser mesh. The other methods are such single points on r²SCAN's deciding structures, on 28 k-points, scaled to their own volume of Rh: PBEsol (360 eV, lengths × 0.9943) and RPBE (360 eV, lengths × 1.0142). Lengths, charges and moments are r²SCAN's. A route is a chain of hops that carries Ni on without end, at least partly along the named direction, and its migration barrier is its highest point over that defect's lowest form. A guest and its vacancy or extra atom travel together, within about half the cell's width, so routes on which they part are left out. Each activation energy counts from the lowest state in its own cell, so where the boundary binds the mover it can have a higher one than the crystal and still carry more. An activation energy adds the cost of forming that defect from the lowest state of Ni in the same cell, with the host's atoms taken from or given to the perfect crystal.", "known_errors": "In random cases without a gap, a second search, twice as hard and on another potential, changed the easiest direction's value by 0.03 eV on average (2% of the mean value), and by over 0.1 eV in 4 of 32, and the other direction's by 0.02 eV on average (1% of the mean value), and by over 0.1 eV in 3 of 32. In tests, mostly of metals' grain boundaries, a new search in a cell of about twice the area changed the easiest direction's value by 0.15 eV on average (8% of the mean value), and by over 0.1 eV in 7 of 12, and the other direction's by 0.13 eV on average (6% of the mean value), and by over 0.1 eV in 3 of 11. One ordered boundary or interface at 0 K isn't a real one, which is more disordered and has many routes.", "lab_check": "This sort missed its lab check, of activation energies in metals. Differences between guests in one metal were off by 0.41 eV, or 148% of their measured size. Differences between metals' self-diffusion were off by 0.50 eV, or 54% of their measured size. Most guests' measurements are of the triple product, which includes segregation, and were compared with the route's top over the guest in the perfect crystal. The median of three of our higher-energy boundaries stood for a polycrystal. Each was taken in its easiest direction, though a real polycrystal needs the harder ones too.", "clean_boundary": {"method": "r²SCAN", "crystal": "fcc", "sigma": 5, "disorientation_deg": 36.87, "energy_J_m2": 1.458, "excess_volume_A": 0.35, "work_of_separation_J_m2": 4.14, "roomiest_hole_radius_A": 2.08, "roomiest_hole_radius_in_the_bulk_A": 1.9, "repeat_in_coincidence_cells": 1, "found_by": "A search of 3,467 trials on interatomic potentials, ranked by the learned PET-MAD, varied the grains' slide, the boundary's number of atoms and its repeat, at the crystal's composition. r²SCAN relaxed the lowest candidates, and this is the lowest of those that ended soundly, or the simplest that ties with it."}, "doubts": ["Some of these results are doubtful; see the notes after them."], "in_the_perfect_crystal": [{"defect": "Ni on a site", "searched": {"PET-MAD": {"starts": 5, "forms": 1}, "r²SCAN": {"forms": 1}}, "forms": [{"form": "A", "Ni": {"neighbours_A": {"Rh": [2.67, 2.67, 2.67, 2.67, 2.67, 2.67, 2.67, 2.67, 2.67, 2.67, 2.67, 2.67]}, "next_atom_beyond_those_A": 3.79, "Voronoi_volume_A3": 13.4, "from_the_nearest_Rh_site_A": 0.0, "Bader_charge_e": 0.26, "moment_muB": 0.87}, "over_the_lowest_form_eV": {"r²SCAN": 0.0}}], "lowest_form_over_the_lowest_state_of_Ni_here_eV": {"r²SCAN": 0.0, "PBEsol": 0.0, "RPBE": 0.0}}, {"defect": "Ni in place of Rh, with one Rh vacancy", "searched": {"PET-MAD": {"starts": 20, "forms": 4, "paths": 9}, "r²SCAN": {"forms": 4, "paths": 2}}, "forms": [{"form": "A", "Ni": {"neighbours_A": {"Rh": [2.66, 2.66, 2.66, 2.67, 2.67, 2.67, 2.67, 2.67, 2.67, 2.67, 2.69, 2.69]}, "next_atom_beyond_those_A": 3.79, "Voronoi_volume_A3": 13.5, "from_the_nearest_Rh_site_A": 0.0, "Bader_charge_e": 0.25, "moment_muB": 0.81}, "emptiest_Rh_site_before_it_was_emptied": {"neighbours_A": {"Rh": [2.69, 2.69, 2.69, 2.69, 2.69, 2.69, 2.69, 2.69, 2.69, 2.69, 2.69, 2.69]}, "next_atom_beyond_those_A": 3.8, "Voronoi_volume_A3": 13.7}, "nearest_atom_to_that_site_now_A": 2.64, "Ni_to_that_A": 4.65, "over_the_lowest_form_eV": {"r²SCAN": 0.0}}, {"form": "B", "Ni": {"neighbours_A": {"Rh": [2.66, 2.66, 2.66, 2.66, 2.67, 2.67, 2.67, 2.67, 2.67, 2.67, 2.69, 2.69]}, "next_atom_beyond_those_A": 3.79, "Voronoi_volume_A3": 13.5, "from_the_nearest_Rh_site_A": 0.01, "Bader_charge_e": 0.28, "moment_muB": 0.91}, "emptiest_Rh_site_before_it_was_emptied": {"neighbours_A": {"Rh": [2.69, 2.69, 2.69, 2.69, 2.69, 2.69, 2.69, 2.69, 2.69, 2.69, 2.69, 2.69]}, "next_atom_beyond_those_A": 3.8, "Voronoi_volume_A3": 13.7}, "nearest_atom_to_that_site_now_A": 2.64, "Ni_to_that_A": 5.36, "over_the_lowest_form_eV": {"r²SCAN": 0.01}}, {"form": "C", "Ni": {"neighbours_A": {"Rh": [2.63, 2.63, 2.63, 2.63, 2.65, 2.65, 2.68, 2.68, 2.68, 2.68, 2.71]}, "next_atom_beyond_those_A": 3.74, "Voronoi_volume_A3": 14.3, "from_the_nearest_Rh_site_A": 0.03, "Bader_charge_e": 0.25, "moment_muB": 0.79}, "emptiest_Rh_site_before_it_was_emptied": {"neighbours_A": {"Rh": [2.69, 2.69, 2.69, 2.69, 2.69, 2.69, 2.69, 2.69, 2.69, 2.69, 2.69, 2.69]}, "next_atom_beyond_those_A": 3.8, "Voronoi_volume_A3": 13.7}, "nearest_atom_to_that_site_now_A": 2.63, "Ni_to_that_A": 2.65, "over_the_lowest_form_eV": {"r²SCAN": 0.05}}], "lowest_form_over_the_lowest_state_of_Ni_here_eV": {"r²SCAN": 1.8, "PBEsol": 2.03, "RPBE": 1.68}, "main_hops": [{"hop": 1, "between_forms": ["C", "C"], "atoms_that_move_A": [["Ni", 2.62]], "Ni_at_the_top": {"neighbours_A": {"Rh": [2.41, 2.41, 2.41, 2.41, 2.91, 2.91, 2.91, 2.91]}, "next_atom_beyond_those_A": 3.53, "Voronoi_volume_A3": 16.7, "Bader_charge_e": 0.37, "moment_muB": 1.08}, "top_over_its_two_ends_eV": {"r²SCAN": [1.12, 1.12]}, "top_over_the_lowest_form_eV": {"r²SCAN": 1.16}}, {"hop": 2, "between_forms": ["C", "C"], "atoms_that_move_A": [["Rh", 2.58]], "Rh_at_the_top": {"neighbours_A": {"Ni": [2.38], "Rh": [2.44, 2.47, 2.54, 2.78, 2.78, 3.04, 3.04]}, "next_atom_beyond_those_A": 3.4, "Voronoi_volume_A3": 17.1, "Bader_charge_e": 0.05, "moment_muB": 0.38}, "top_over_its_two_ends_eV": {"r²SCAN": [1.59, 1.59]}, "top_over_the_lowest_form_eV": {"r²SCAN": 1.63}}], "lowest_route_in_any_direction": {"hops_in_a_repeat": 4, "repeat_A": 2.69, "highest_hop": 2, "migration_barrier_eV": {"r²SCAN": 1.63, "PBEsol": 1.74, "RPBE": 1.52}}}, {"defect": "Ni as an interstitial, or on a site beside an interstitial Rh atom", "not_calculated": "The learned potential put this defect's forms, and any routes that it found, over 1 eV above another's."}], "at_the_boundary": [{"defect": "Ni on a site", "searched": {"PET-MAD": {"starts": 23, "forms": 7}, "r²SCAN": {"forms": 6}}, "forms": [{"form": "A", "Ni": {"height_A": 1.83, "neighbours_A": {"Rh": [2.41, 2.53, 2.57, 2.58, 2.59, 2.59, 2.65, 2.65, 2.71, 2.71]}, "next_atom_beyond_those_A": 3.63, "Voronoi_volume_A3": 13.6, "from_the_nearest_Rh_site_A": 0.06, "Bader_charge_e": 0.21, "moment_muB": 0.66}, "over_the_lowest_form_eV": {"r²SCAN": 0.0}}, {"form": "B", "Ni": {"height_A": 4.13, "neighbours_A": {"Rh": [2.61, 2.64, 2.64, 2.65, 2.66, 2.66, 2.66, 2.68, 2.68, 2.68, 2.7, 2.7]}, "next_atom_beyond_those_A": 3.71, "Voronoi_volume_A3": 13.4, "from_the_nearest_Rh_site_A": 0.02, "Bader_charge_e": 0.24, "moment_muB": 0.72}, "over_the_lowest_form_eV": {"r²SCAN": 0.06}}, {"form": "C", "Ni": {"height_A": 0.6, "neighbours_A": {"Rh": [2.41, 2.54, 2.54, 2.56, 2.58, 2.64, 2.65, 2.68, 2.68]}, "next_atom_beyond_those_A": 3.2, "Voronoi_volume_A3": 13.7, "from_the_nearest_Rh_site_A": 0.03, "Bader_charge_e": 0.15, "moment_muB": 0.6}, "over_the_lowest_form_eV": {"r²SCAN": 0.1}}], "lowest_form_over_the_lowest_state_of_Ni_here_eV": {"r²SCAN": 0.0, "PBEsol": 0.0, "RPBE": 0.0}}, {"defect": "Ni in place of Rh, with one Rh vacancy", "not_calculated": "The learned potential put this defect's forms, and any routes that it found, over 1 eV above another's."}, {"defect": "Ni as an interstitial, or on a site beside an interstitial Rh atom", "searched": {"PET-MAD": {"starts": 141, "forms": 42, "paths": 801}, "r²SCAN": {"forms": 9, "paths": 7, "further_tops_looked_at": 18}}, "forms": [{"form": "A", "Ni": {"height_A": 0.82, "neighbours_A": {"Rh": [2.33, 2.34, 2.39, 2.42, 2.48, 2.49, 2.49, 2.66]}, "next_atom_beyond_those_A": 3.06, "Voronoi_volume_A3": 12.4, "from_the_nearest_Rh_site_A": 1.67, "Bader_charge_e": 0.16, "moment_muB": 0.16}, "host_atoms_well_off_their_sites": 1, "over_the_lowest_form_eV": {"r²SCAN": 0.0}}, {"form": "B", "Ni": {"height_A": 1.86, "neighbours_A": {"Rh": [2.35, 2.4, 2.46, 2.48, 2.53, 2.56, 2.56, 2.59, 2.84, 3.06]}, "next_atom_beyond_those_A": 3.45, "Voronoi_volume_A3": 13.0, "from_the_nearest_Rh_site_A": 0.36, "Bader_charge_e": 0.2, "moment_muB": 0.57}, "Rh_atom_farthest_off_a_site": {"height_A": 0.91, "neighbours_A": {"Ni": [2.35], "Rh": [2.45, 2.48, 2.5, 2.5, 2.51, 2.62, 2.63, 2.84]}, "next_atom_beyond_those_A": 3.11, "Voronoi_volume_A3": 13.1, "from_the_nearest_Rh_site_A": 1.69}, "Ni_to_that_A": 2.35, "host_atoms_well_off_their_sites": 2, "over_the_lowest_form_eV": {"r²SCAN": 0.52}}, {"form": "C", "Ni": {"height_A": 0.1, "neighbours_A": {"Rh": [2.45, 2.47, 2.47, 2.58, 2.58, 2.59, 2.6, 2.65, 2.67, 3.0]}, "next_atom_beyond_those_A": 3.38, "Voronoi_volume_A3": 13.7, "from_the_nearest_Rh_site_A": 1.26, "Bader_charge_e": 0.2, "moment_muB": 0.32}, "Rh_atom_farthest_off_a_site": {"height_A": 1.16, "neighbours_A": {"Rh": [2.44, 2.5, 2.57, 2.58, 2.68, 2.75, 2.83, 2.87, 2.93], "Ni": [2.45]}, "next_atom_beyond_those_A": 3.42, "Voronoi_volume_A3": 14.4, "from_the_nearest_Rh_site_A": 1.5}, "Ni_to_that_A": 2.45, "host_atoms_well_off_their_sites": 3, "over_the_lowest_form_eV": {"r²SCAN": 0.68}}, {"form": "D", "Ni": {"height_A": 1.82, "neighbours_A": {"Rh": [2.5, 2.51, 2.58, 2.59, 2.6, 2.61, 2.71, 2.71, 2.74, 2.75, 2.75, 2.75]}, "next_atom_beyond_those_A": 3.64, "Voronoi_volume_A3": 13.1, "from_the_nearest_Rh_site_A": 0.06, "Bader_charge_e": 0.26, "moment_muB": 0.78}, "Rh_atom_farthest_off_a_site": {"height_A": 1.2, "neighbours_A": {"Rh": [2.46, 2.49, 2.52, 2.52, 2.63, 2.64, 2.75, 2.75, 2.82]}, "next_atom_beyond_those_A": 3.11, "Voronoi_volume_A3": 14.4, "from_the_nearest_Rh_site_A": 1.47}, "Ni_to_that_A": 4.3, "host_atoms_well_off_their_sites": 4, "over_the_lowest_form_eV": {"r²SCAN": 0.7}}, {"form": "E", "Ni": {"height_A": 1.14, "neighbours_A": {"Rh": [2.57, 2.6, 2.65, 2.65, 2.65, 2.66, 2.67, 2.71, 2.72, 2.72]}, "next_atom_beyond_those_A": 3.53, "Voronoi_volume_A3": 15.0, "from_the_nearest_Rh_site_A": 0.15, "Bader_charge_e": 0.24, "moment_muB": 0.68}, "Rh_atom_farthest_off_a_site": {"height_A": 0.79, "neighbours_A": {"Rh": [2.42, 2.42, 2.45, 2.49, 2.51, 2.56, 2.57, 2.72, 2.95, 2.95]}, "next_atom_beyond_those_A": 3.27, "Voronoi_volume_A3": 13.2, "from_the_nearest_Rh_site_A": 1.76}, "Ni_to_that_A": 4.45, "host_atoms_well_off_their_sites": 2, "over_the_lowest_form_eV": {"r²SCAN": 1.05}}], "lowest_form_over_the_lowest_state_of_Ni_here_eV": {"r²SCAN": 0.37, "PBEsol": 0.43, "RPBE": 0.39}, "main_hops": [{"hop": 1, "between_forms": ["A", "B"], "atoms_that_move_A": [["Ni", 1.88], ["Rh", 1.84], ["Rh", 1.09], ["Rh", 1.05]], "Ni_at_the_top": {"height_A": 1.54, "neighbours_A": {"Rh": [2.39, 2.39, 2.41, 2.41, 2.45, 2.54, 2.66]}, "next_atom_beyond_those_A": 2.93, "Voronoi_volume_A3": 13.3, "Bader_charge_e": 0.21, "moment_muB": 0.69}, "top_over_its_two_ends_eV": {"r²SCAN": [0.67, 0.14]}, "top_over_the_lowest_form_eV": {"r²SCAN": 0.67}}, {"hop": 2, "between_forms": ["D", "B"], "atoms_that_move_A": [["Rh", 1.5], ["Rh", 1.43], ["Rh", 1.24], ["Rh", 1.16], ["Rh", 1.16]], "Rh_at_the_top": {"height_A": 1.02, "neighbours_A": {"Rh": [2.45, 2.48, 2.49, 2.52, 2.55, 2.56, 2.59, 2.73]}, "next_atom_beyond_those_A": 3.03, "Voronoi_volume_A3": 13.8, "Bader_charge_e": -0.01, "moment_muB": 0.03}, "top_over_its_two_ends_eV": {"r²SCAN": [0.27, 0.46]}, "top_over_the_lowest_form_eV": {"r²SCAN": 0.98}}, {"hop": 3, "between_forms": ["E", "C"], "atoms_that_move_A": [["Rh", 1.61], ["Rh", 1.49], ["Ni", 1.4], ["Rh", 1.08], ["Rh", 1.07]], "Ni_at_the_top": {"height_A": 0.66, "neighbours_A": {"Rh": [2.46, 2.51, 2.59, 2.6, 2.7, 2.73, 2.83, 2.88, 2.92]}, "next_atom_beyond_those_A": 3.11, "Voronoi_volume_A3": 15.2, "Bader_charge_e": 0.31, "moment_muB": 0.9}, "top_over_its_two_ends_eV": {"r²SCAN": [0.08, 0.45]}, "top_over_the_lowest_form_eV": {"r²SCAN": 1.13}}, {"hop": 4, "between_forms": ["E", "A"], "atoms_that_move_A": [["Rh", 2.59], ["Rh", 2.13], ["Ni", 1.67], ["Rh", 1.17]], "Ni_at_the_top": {"height_A": 1.14, "neighbours_A": {"Rh": [2.56, 2.61, 2.65, 2.65, 2.66, 2.66, 2.66, 2.7, 2.72, 2.72]}, "next_atom_beyond_those_A": 3.47, "Voronoi_volume_A3": 14.9, "Bader_charge_e": 0.25, "moment_muB": 0.7}, "top_over_its_two_ends_eV": {"r²SCAN": [0.1, 1.16]}, "top_over_the_lowest_form_eV": {"r²SCAN": 1.16}}], "lowest_route_along_[001]": {"hops_in_a_repeat": 4, "repeat_A": {"[001]": 3.8, "[1-30]": 0.0}, "highest_hop": 2, "migration_barrier_eV": {"r²SCAN": 0.98, "PBEsol": 1.04, "RPBE": 0.86}}, "lowest_route_along_[1-30]": {"hops_in_a_repeat": 6, "repeat_A": {"[001]": 0.0, "[1-30]": 6.01}, "highest_hop": 4, "migration_barrier_eV": {"r²SCAN": 1.16, "PBEsol": 1.24, "RPBE": 1.01}}}], "result": {"in the perfect crystal": {"carried_in_r²SCAN_by": "Ni in place of Rh, with one Rh vacancy", "activation_energy_eV": {"r²SCAN": 3.43, "PBEsol": 3.77, "RPBE": 3.19}}, "along [001]": {"carried_in_r²SCAN_by": "Ni as an interstitial, or on a site beside an interstitial Rh atom", "activation_energy_eV": {"r²SCAN": 1.35, "PBEsol": 1.46, "RPBE": 1.25}}, "along [1-30]": {"carried_in_r²SCAN_by": "Ni as an interstitial, or on a site beside an interstitial Rh atom", "activation_energy_eV": {"r²SCAN": 1.53, "PBEsol": 1.66, "RPBE": 1.39}}, "segregation_energy_eV_negative_if_bound": {"r²SCAN": -0.15, "PBEsol": -0.22, "RPBE": -0.17}, "easiest_top_over_the_lowest_state_in_the_perfect_crystal_eV": {"r²SCAN": 1.2, "PBEsol": 1.24, "RPBE": 1.08}, "easiest_direction_less_the_perfect_crystal_eV": {"r²SCAN": -2.08, "PBEsol": -2.31, "RPBE": -1.94}, "agreement": "The methods agree on the sign. In r²SCAN, PBEsol and RPBE the activation energy is lower along the boundary. They span 0.37 eV, or 16% of the largest.", "with_the_segregation_energy_counted": {"about": "That difference plus the segregation energy is the change in the activation energy of the flux of Ni, while it's dilute and in equilibrium with the perfect crystal. A strongly bound one soon fills its sites, and then gains less.", "easiest_direction_less_the_perfect_crystal_eV": {"r²SCAN": -2.23, "PBEsol": -2.53, "RPBE": -2.11}, "agreement": "The methods agree on the sign. In r²SCAN, PBEsol and RPBE that flux has a lower activation energy along the boundary. They span 0.42 eV, or 17% of the largest."}, "log10_rates": {"about": "The common logarithm of (kT/h) exp(−E/kT), per second, with that activation energy as E. The prefactor is assumed, and entropies and correlation are left out, so it may be off by a few powers of ten.", "at_100_C": {"easiest direction": {"r²SCAN": -5.3, "PBEsol": -6.8, "RPBE": -4.0, "spread": 2.8}, "perfect crystal": {"r²SCAN": -33.4, "PBEsol": -38.0, "RPBE": -30.2, "spread": 7.8}}, "at_400_C": {"easiest direction": {"r²SCAN": 3.0, "PBEsol": 2.2, "RPBE": 3.8, "spread": 1.6}, "perfect crystal": {"r²SCAN": -12.5, "PBEsol": -15.1, "RPBE": -10.7, "spread": 4.4}}}}, "structures": {"of": "Ni as an interstitial, or on a site beside an interstitial Rh atom, at the boundary, relaxed in r²SCAN", "cell_A": [[7.6012, 6.0093, 0.0], [-7.6012, 6.0093, 0.0], [0.0, 0.0, 23.541]], "boundary_at_z_A": 11.77, "symbols": "Rh Rh Rh Rh Rh Rh Rh Rh Rh Rh Rh Rh Rh Rh Rh Rh Rh Rh Rh Rh Rh Rh Rh Rh Rh Rh Rh Rh Rh Rh Rh Rh Rh Rh Rh Rh Rh Rh Rh Rh Rh Rh Rh Rh Rh Rh Rh Rh Rh Rh Rh Rh Rh Rh Rh Rh Rh Rh Rh Rh Rh Rh Rh Rh Rh Rh Rh Rh Rh Rh Rh Rh Rh Rh Rh Rh Rh Rh Rh Rh Rh Rh Rh Rh Rh Rh Rh Rh Rh Rh Rh Rh Rh Rh Rh Rh Rh Rh Rh Rh Rh Rh Rh Rh Rh Rh Rh Rh Rh Rh Rh Rh Rh Rh Rh Rh Rh Rh Rh Rh Rh Rh Rh Rh Rh Rh Rh Rh Rh Rh Rh Rh Rh Rh Rh Rh Rh Rh Rh Rh Rh Rh Rh Rh Rh Rh Rh Rh Rh Rh Rh Rh Ni", "lowest_form_A": [[-1.9, 8.8, 0.58], [-3.8, 6.89, 0.99], [-1.9, 11.11, 1.77], [-1.9, 8.11, 21.77], [-3.8, 9.9, 22.55], [-1.9, 11.8, 22.96], [1.9, 2.79, 0.58], [0.0, 0.88, 0.99], [1.9, 5.11, 1.77], [1.9, 2.1, 21.77], [0.0, 3.89, 22.55], [1.9, 5.79, 22.96], [1.9, 8.8, 0.58], [0.0, 6.89, 0.99], [1.9, 11.11, 1.77], [1.9, 8.11, 21.77], [0.0, 9.9, 22.55], [1.9, 11.8, 22.96], [5.7, 8.8, 0.58], [3.8, 6.89, 0.99], [5.7, 11.11, 1.77], [5.7, 8.11, 21.77], [3.8, 9.9, 22.55], [5.7, 11.8, 22.96], [-3.8, 9.3, 2.27], [-1.9, 7.51, 2.85], [-3.8, 11.69, 3.48], [-1.9, 9.89, 4.11], [-3.8, 8.09, 4.69], [-1.91, 6.3, 5.26], [-3.8, 10.49, 5.87], [-1.92, 8.68, 6.51], [-3.8, 6.9, 7.11], [-1.9, 11.09, 7.62], [-3.8, 9.3, 8.33], [-1.93, 7.48, 8.95], [-3.8, 11.75, 9.43], [-1.69, 9.89, 9.95], [-1.77, 6.06, 11.19], [-1.82, 9.28, 12.36], [-3.81, 11.26, 12.88], [-1.9, 6.95, 13.51], [-3.8, 8.78, 14.06], [-1.9, 10.54, 14.67], [-3.8, 6.34, 15.26], [-1.91, 8.14, 15.89], [-3.8, 9.93, 16.49], [-1.91, 11.73, 17.07], [-3.8, 7.52, 17.67], [-1.9, 9.33, 18.29], [-3.8, 11.13, 18.88], [-1.9, 6.9, 19.44], [-3.8, 8.71, 20.06], [-1.9, 10.52, 20.69], [-3.8, 6.31, 21.28], [0.0, 3.3, 2.26], [1.9, 1.5, 2.85], [-0.0, 5.69, 3.48], [1.9, 3.88, 4.11], [0.01, 2.08, 4.67], [1.91, 0.29, 5.26], [-0.01, 4.48, 5.87], [1.91, 2.67, 6.51], [0.01, 0.88, 7.06], [1.9, 5.08, 7.62], [-0.04, 3.26, 8.22], [1.92, 1.46, 8.94], [-0.01, 5.7, 9.43], [1.69, 3.88, 9.96], [-0.02, 2.05, 10.77], [1.77, 0.05, 11.19], [1.81, 3.27, 12.36], [-0.0, 5.14, 12.85], [1.9, 0.94, 13.52], [-0.02, 2.73, 14.08], [1.89, 4.53, 14.67], [0.01, 0.33, 15.27], [1.9, 2.13, 15.89], [-0.01, 3.93, 16.48], [1.9, 5.72, 17.07], [-0.0, 1.52, 17.66], [1.9, 3.32, 18.29], [-0.0, 5.11, 18.86], [1.9, 0.89, 19.44], [0.0, 2.7, 20.07], [1.9, 4.51, 20.69], [0.0, 0.3, 21.28], [-0.0, 9.31, 2.26], [1.9, 7.5, 2.84], [0.0, 11.7, 3.47], [1.9, 9.89, 4.09], [-0.01, 8.09, 4.67], [1.89, 6.3, 5.24], [0.01, 10.49, 5.87], [1.92, 8.68, 6.46], [-0.01, 6.89, 7.05], [1.92, 11.1, 7.65], [0.03, 9.27, 8.22], [1.91, 7.46, 8.88], [0.0, 11.7, 9.43], [1.9, 9.84, 9.96], [0.02, 8.06, 10.76], [1.89, 6.17, 11.18], [1.88, 9.24, 12.35], [-0.01, 11.16, 12.85], [1.89, 6.94, 13.55], [0.01, 8.74, 14.08], [1.91, 10.53, 14.64], [-0.01, 6.34, 15.27], [1.91, 8.14, 15.9], [0.0, 9.94, 16.48], [1.9, 11.73, 17.04], [-0.0, 7.52, 17.66], [1.9, 9.33, 18.29], [-0.0, 11.12, 18.86], [1.89, 6.91, 19.44], [-0.0, 8.71, 20.07], [1.9, 10.52, 20.7], [-0.0, 6.31, 21.28], [3.8, 9.3, 2.25], [5.7, 7.5, 2.84], [3.8, 11.7, 3.48], [5.7, 9.89, 4.09], [3.8, 8.09, 4.65], [5.71, 6.3, 5.24], [3.8, 10.5, 5.87], [5.68, 8.68, 6.47], [3.8, 6.89, 7.03], [5.68, 11.1, 7.65], [3.8, 9.28, 8.26], [5.69, 7.46, 8.88], [3.8, 11.69, 9.52], [5.7, 9.84, 9.96], [3.8, 8.09, 10.78], [5.7, 6.17, 11.18], [5.71, 9.24, 12.35], [3.8, 11.09, 12.78], [5.7, 6.94, 13.55], [3.8, 8.72, 14.05], [5.68, 10.53, 14.64], [3.8, 6.34, 15.3], [5.69, 8.14, 15.9], [3.8, 9.94, 16.47], [5.69, 11.73, 17.04], [3.8, 7.53, 17.69], [5.7, 9.33, 18.29], [3.8, 11.12, 18.86], [5.7, 6.91, 19.44], [3.8, 8.71, 20.08], [5.7, 10.52, 20.7], [3.8, 6.31, 21.28], [-3.81, 7.51, 11.66], [-3.8, 9.8, 10.95]], "top_of_the_easiest_route_A": [[-1.9, 8.8, 0.58], [-3.8, 6.89, 0.99], [-1.9, 11.11, 1.77], [-1.9, 8.11, 21.77], [-3.8, 9.9, 22.55], [-1.9, 11.8, 22.96], [1.9, 2.79, 0.58], [0.0, 0.88, 0.99], [1.9, 5.11, 1.77], [1.9, 2.1, 21.77], [0.0, 3.89, 22.55], [1.9, 5.79, 22.96], [1.9, 8.8, 0.58], [0.0, 6.89, 0.99], [1.9, 11.11, 1.77], [1.9, 8.11, 21.77], [0.0, 9.9, 22.55], [1.9, 11.8, 22.96], [5.7, 8.8, 0.58], [3.8, 6.89, 0.99], [5.7, 11.11, 1.77], [5.7, 8.11, 21.77], [3.8, 9.9, 22.55], [5.7, 11.8, 22.96], [-3.8, 9.31, 2.26], [-1.9, 7.51, 2.85], [-3.8, 11.7, 3.48], [-1.9, 9.9, 4.11], [-3.8, 8.1, 4.68], [-1.9, 6.31, 5.25], [-3.8, 10.51, 5.88], [-1.9, 8.71, 6.5], [-3.8, 6.91, 7.07], [-1.9, 11.11, 7.66], [-3.81, 9.31, 8.28], [-1.9, 7.52, 8.9], [0.1, 10.85, 12.42], [-3.8, 8.06, 10.72], [-1.9, 6.22, 11.19], [-1.81, 9.03, 12.27], [-3.82, 10.45, 11.77], [-1.92, 6.85, 13.58], [-3.82, 8.69, 14.0], [-1.94, 10.56, 14.5], [-3.83, 6.29, 15.27], [-1.93, 8.14, 15.86], [-3.8, 9.92, 16.42], [-1.92, 11.7, 17.02], [-3.8, 7.51, 17.67], [-1.91, 9.32, 18.28], [-3.8, 11.1, 18.86], [-1.91, 6.9, 19.45], [-3.8, 8.7, 20.07], [-1.9, 10.52, 20.69], [-3.8, 6.31, 21.29], [0.0, 3.3, 2.26], [1.9, 1.5, 2.85], [0.0, 5.7, 3.47], [1.9, 3.89, 4.1], [0.01, 2.1, 4.68], [1.9, 0.3, 5.25], [-0.0, 4.5, 5.87], [1.9, 2.69, 6.49], [0.01, 0.9, 7.06], [1.89, 5.11, 7.64], [0.0, 3.31, 8.28], [1.9, 1.5, 8.89], [-0.0, 5.72, 9.48], [1.88, 3.91, 10.01], [-0.04, 2.08, 10.75], [1.95, 0.24, 11.17], [1.74, 3.07, 12.34], [-0.02, 5.11, 12.77], [1.84, 0.84, 13.56], [0.02, 2.82, 14.16], [1.94, 4.49, 14.62], [0.03, 0.27, 15.38], [1.92, 2.11, 15.9], [0.0, 3.91, 16.51], [1.89, 5.7, 17.05], [0.0, 1.5, 17.68], [1.9, 3.31, 18.29], [0.0, 5.11, 18.87], [1.9, 0.88, 19.45], [-0.0, 2.69, 20.06], [1.9, 4.51, 20.7], [-0.0, 0.29, 21.28], [0.0, 9.31, 2.26], [1.9, 7.51, 2.85], [-0.0, 11.71, 3.48], [1.9, 9.9, 4.1], [0.0, 8.1, 4.68], [1.9, 6.31, 5.25], [0.0, 10.51, 5.88], [1.91, 8.7, 6.48], [-0.0, 6.91, 7.07], [1.92, 11.12, 7.63], [0.0, 9.32, 8.28], [1.9, 7.52, 8.87], [0.06, 11.7, 9.45], [1.92, 9.91, 10.0], [0.01, 8.14, 10.69], [1.87, 6.28, 11.2], [1.99, 9.08, 12.35], [6.44, 6.86, 13.28], [1.71, 6.88, 13.61], [-0.02, 8.7, 14.07], [1.84, 10.48, 14.61], [-0.04, 6.28, 15.32], [1.88, 8.12, 15.93], [-0.03, 9.91, 16.46], [1.92, 11.7, 17.08], [-0.03, 7.51, 17.67], [1.88, 9.32, 18.3], [-0.02, 11.11, 18.86], [1.89, 6.9, 19.44], [-0.01, 8.7, 20.07], [1.9, 10.52, 20.7], [-0.0, 6.31, 21.29], [3.8, 9.31, 2.25], [5.7, 7.51, 2.85], [3.8, 11.71, 3.47], [5.7, 9.9, 4.09], [3.8, 8.11, 4.66], [5.7, 6.31, 5.26], [3.81, 10.52, 5.85], [5.7, 8.7, 6.47], [3.8, 6.9, 7.04], [5.7, 11.12, 7.65], [3.81, 9.31, 8.25], [5.71, 7.5, 8.84], [3.82, 11.7, 9.47], [5.7, 9.91, 10.0], [3.84, 8.17, 10.68], [5.76, 6.12, 11.03], [5.69, 9.2, 12.4], [3.78, 11.11, 12.78], [4.05, 6.68, 12.79], [3.78, 8.81, 14.17], [5.67, 10.5, 14.69], [3.77, 6.32, 15.31], [5.71, 8.07, 15.86], [3.79, 9.92, 16.52], [5.67, 11.71, 17.08], [3.8, 7.52, 17.68], [5.7, 9.32, 18.28], [3.79, 11.11, 18.9], [5.7, 6.89, 19.43], [3.79, 8.7, 20.07], [5.7, 10.51, 20.69], [3.8, 6.3, 21.27], [-3.82, 11.73, 9.43], [-1.91, 9.87, 9.95]]}, "notes_on_the_results": {"doubts": ["For Ni as an interstitial, or on a site beside an interstitial Rh atom, at the boundary: its highest hop along [1-30] moves 4 atoms at once, by 7.6 Å in all, in a cell only 9.7 Å wide, so its barrier may depend on that width."]}, "run_times": ["search for forms and paths on the learned potential PET-MAD, 18 runs (107 to 153 atoms): 1 to 816 s each on 8 vCPUs (AMD EPYC, AMD EPYC 9755, Intel Xeon).", "search for forms and paths on the learned potential PET-MAD, 3 runs (151 to 153 atoms): 66 to 5,814 s each on 16 vCPUs (AMD EPYC, AMD EPYC 9755).", "force constants on the learned potential PET-MAD, from which DFT's optimiser starts, 20 runs (152 to 153 atoms): 43 to 133 s each on 8 vCPUs (AMD EPYC, AMD EPYC 9755, Intel Xeon).", "r²SCAN relaxations of forms, paths and saddles in the DFT code, 24 runs (152 to 153 atoms): 26 to 132 s each on one H100.", "r²SCAN single point, with a search for lower electronic states, in the DFT code, 20 runs (107 to 153 atoms): 32 to 71 s each on one H100.", "PBEsol stresses of the perfect crystal, for its lattice, in the DFT code (1 atoms): 6 s on 16 vCPUs (AMD EPYC).", "PBEsol single point, with a search for lower electronic states, in the DFT code, 9 runs (107 to 153 atoms): 19 to 29 s each on one H100.", "RPBE stresses of the perfect crystal, for its lattice, in the DFT code (1 atoms): 5 s on 16 vCPUs (AMD EPYC).", "RPBE single point, with a search for lower electronic states, in the DFT code, 9 runs (107 to 153 atoms): 21 to 34 s each on one H100.", "r²SCAN relaxations of forms, paths and saddles in the DFT code, 2 runs (108 to 153 atoms): 452 to 4,659 s each on 16 vCPUs (Intel Xeon 6975P-C).", "PBEsol single point, with a search for lower electronic states, in the DFT code (152 atoms): 24 s on one H200.", "RPBE single point, with a search for lower electronic states, in the DFT code (152 atoms): 23 s on one H200.", "r²SCAN relaxations of forms, paths and saddles in the DFT code, 5 runs (107 atoms): 897 to 2,401 s each on 8 vCPUs (AMD EPYC 9755).", "PBEsol single point, with a search for lower electronic states, in the DFT code (108 atoms): 139 s on 8 vCPUs (AMD EPYC).", "RPBE single point, with a search for lower electronic states, in the DFT code (108 atoms): 259 s on 8 vCPUs (AMD EPYC)."]}